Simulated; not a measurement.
{"material": "P4/mmm CoPt(001) on F-43m CdSe(100)", "family": "metals on semiconductors and insulators", "design": {"substrate": "CdSe F-43m", "film": "CoPt", "fit": 1}, "method": "One abrupt interface between two stoichiometric slabs in vacuum, at 0 K, with the film strained to the substrate. Indices are on the axes of each space group's standard setting. Each crystal was relaxed beforehand in r²SCAN+rVV10 in VASP. The learned potential PET-MAD ranked its faces and endings, and with D3 chose the arrangement, and but for magnetic metals and some other magnets set the film's thinning and inner displacements and each slab's far face, which DFT holds as they are. r²SCAN+rVV10 in our DFT code (PAW, 480 eV, dipole correction) relaxed up to 6 Å on each side of the interface, and the same atoms of each slab alone, for up to three pairs of endings. The values are those of the pair with the highest work of separation less the cost of its two cuts, which is the potential's less what the bare slabs gain in DFT. Band edges are those of the unstrained bulk crystals in HSE06, plus any spin–orbit shift from r²SCAN in VASP, lined up by the atoms' potentials in each slab's middle, and followed to the interface along any field there.", "check_against_measurements": {"summary": "The barriers were compared with published measurements on 249 pairs, whatever face was measured and with a pair's two barriers related by its measured gap, and were 0.45 eV off for electrons and 0.53 for holes (root mean square), with the largest misses on wide gaps. Their differences between two substrates under one metal beat predicting none, though for electrons only narrowly without the gaps of over 5 eV, but those between two metals on one substrate didn't: they were 0.44 eV off against 0.38, though 70% of those measured at 0.2 eV or more had the right sign. The works were compared with those of 62 pairs, mostly from liquid drops on ceramics or glass and then raised by 28% (the median by which the solid metals' calculated surface energies exceed their liquids' measured surface tensions), and were 0.76 J/m² too high on average, most of all on nitrides, SiC and diamond, and their differences were worse than predicting none (1.04 against 0.54 J/m²). The dipole is unchecked. Where two metals' barriers were calculated to differ by 0.65 eV or more, the measured difference was typically a third of that, so a ranking of metals is the calculation's, and may not hold in real contacts. The 25 electron barriers that were calculated at 0.6 eV or less, with 1.5 eV or more for holes, were 0.5 eV too low on average. About a fifth of the library was added after this comparison: most of its magnets, ordered alloys and semimetals, every crystal of over 24 atoms, and those with Pr, Nd or a noble gas. Eleven electron barriers with those metals, seven of them Cr's, were then 0.77 eV off, or 0.43 without Cr on BN, which was 2.2 eV too low. Three more were stopped unfinished.", "properties": {"electron barrier": {"bar": "missed, with an error in a change of substrate of 0.63 eV, against a bar of 0.40 and 1.31 for predicting no change", "least_change_taken_as_resolved": "0.65 eV"}, "hole barrier": {"bar": "missed, with an error in a change of substrate of 0.80 eV, against a bar of 0.40 and 1.71 for predicting no change", "least_change_taken_as_resolved": "0.8 eV"}}, "failed": {"a barrier's change between two metals on one substrate": "an error of 0.44 eV, against a bar of 0.40 and 0.38 for predicting no change", "work of separation": "an error in a change of 1.04 J/m², against a bar of 0.45 and 0.54 for predicting no change"}}, "known_limit": "Against measurements of liquid metals on crystals with a gap, this method's works of separation did worse than predicting no change. They are those of ideal, clean faces, and can be many times the measured ones, above all on diamond, SiC and nitrides. Our DFT code often warns that a k-mesh, which is shifted off Γ, lacks the crystal's symmetry. For 107 bulk crystals with that warning, the HSE06 gaps were within 0.1 eV of VASP's. Its effect on the slabs is untested.", "warnings": ["Nothing tests how far the two crystals would react in time, or whether this interface could be grown. Other faces, endings or oxygen contents can give very different values."], "caution": "Some of these results are doubtful; see the notes after them.", "substrate": {"formula": "CdSe", "space_group": "F-43m", "lattice_lengths_A": [6.111, 6.111, 6.111], "face": "(100)", "cells_in_the_ending": 2, "outer_planes_before_relaxing": "Se, Cd₂ at 1.5 Å", "on_the_relaxed_bare_face": "each element's outermost atom lies at a depth of 0.0 Å for Se and 1.9 Å for Cd", "hse06_gap_eV": 1.39, "r2scan_rvv10_gap_without_spin_orbit_coupling_eV": 1.01, "spin_orbit_coupling_included": true, "bare_ionisation_energy_eV": 7.13, "bare_electron_affinity_eV": 5.74}, "film": {"formula": "CoPt", "space_group": "P4/mmm", "lattice_lengths_A": [2.672, 2.672, 3.711], "face": "(001)", "cells_in_the_ending": 1, "outer_planes_before_relaxing": "Co, Pt at 1.9 Å", "on_the_relaxed_bare_face": "each element's outermost atom lies at a depth of 0.0 Å for Co and 1.8 Å for Pt", "note": "The lattice lengths are the unstrained crystal's, and the bare levels the strained film's.", "bare_work_function_eV": 4.42}, "fit": "5 cells of CoPt(001) on 2 of CdSe(100), with [2-10] along [001], in 37.3 Å² and 72 atoms; the film is strained by +2.3% and +2.3% in the plane and −2.5% along its normal", "values": {"electron_barrier_eV": 0.4, "hole_barrier_eV": 0.99, "work_of_separation_J_per_m2": 2.13, "shortest_distance_across_A": 2.4, "interface_dipole_eV": -1.73}, "standard_errors": {"work_of_separation_J_per_m2": 0.07, "electron_barrier_eV": 0.04, "hole_barrier_eV": 0.04, "interface_dipole_eV": 0.37, "shortest_distance_across_A": 0.04}, "definitions": {"electron_barrier_eV": "The substrate's conduction edge less the Fermi level.", "hole_barrier_eV": "The Fermi level less the substrate's valence edge.", "work_of_separation_J_per_m2": "The energy to part the interface into two relaxed slabs, with the film still strained.", "shortest_distance_across_A": "The shortest distance between an atom of the substrate and one of the film.", "interface_dipole_eV": "How far joining raises the film's levels against the substrate's, from where a common vacuum level puts them.", "standard_errors": "Rough allowances for tied endings, a field in a slab, charge in r²SCAN's bands or a semimetal's gap on the k-mesh. They aren't statistical, and leave out the method's own error."}, "search": ["the learned potential PET-MAD, with D3's dispersion, relaxed 32 placings of 4 pairs of endings, and has a work of separation of 2.84 J/m² for this one", "CdSe(100) is made neutral by a partly filled outer plane, and ends, before relaxing and in 2 cells of its face, in Se, Cd₂ at 1.5 Å", "CoPt ends, before relaxing and in one cell of its face, in Co, Pt at 1.9 Å", "the potential has no spin, and was given Ni in place of Co", "in the search, ferromagnetic CoPt kept its bulk's structure throughout"], "other_endings": ["in the same DFT with CoPt ending in Pt, Co at 1.9 Å, which ranks 0.05 J/m² behind: electron barrier 0.49 eV, hole barrier 0.90 eV, dipole −0.98 eV and work of separation 1.98 J/m², with a bare work function of 5.25 eV for CoPt and Pt–Se nearest across (its joined cell's furthest atom, of Se, moved 0.88 Å)", "in the same DFT with CdSe ending in Cd, Se₂ at 1.5 Å, which ranks 0.14 J/m² behind: electron barrier −0.47 eV, hole barrier 1.86 eV, dipole +0.45 eV and work of separation 1.70 J/m², with a bare ionisation energy of 5.83 eV for CdSe and Co–Se nearest across (its joined cell's furthest atom, of Cd, moved 2.16 Å; less sure, for charge in r²SCAN's own bands, a negative barrier, a rearranged joined cell and a rearranged bare slab)", "another pair of endings ties with the first, in this ranking or in the potential's alone, so its values could have come first"], "bonding": "shortest distance across 2.40 Å (Co–Se, the film's atom first); contacts within 1.17 times their covalent radii and 0.7 Å of both atoms' shortest: Co–Se 10.7 per nm² at 2.40–2.51 Å, Co–Cd 16.1 per nm² at 2.66–3.09 Å", "structure": {"cell_A": [[4.321, 4.321, 0.0], [-4.321, 4.321, 0.0], [0.0, 0.0, 51.2]], "symbols": "Se Cd Cd Se Se Cd Cd Se Se Cd Cd Se Se Cd Cd Se Se Cd Cd Se Se Cd Cd Se Se Cd Cd Se Se Cd Cd Se Pt Co Pt Co Pt Co Pt Co Pt Co Pt Co Pt Co Pt Co Pt Co Pt Co Pt Co Pt Co Pt Co Pt Co Pt Co Pt Co Pt Co Pt Co Pt Co Pt Co", "substrate_atoms": 32, "positions_from_the_learned_potential_A": [[2.14, 4.31, 6.66], [2.16, 2.68, 8.54], [2.16, 5.97, 8.53], [-0.01, 2.16, 10.0], [-0.0, 6.48, 9.99], [-4.3, 4.32, 11.54], [-0.02, 4.33, 11.54], [2.16, 4.32, 13.06], [-2.16, 4.32, 13.06], [2.16, 2.16, 14.59], [-2.16, 2.16, 14.59], [-0.0, 2.16, 16.11], [0.0, 6.48, 16.11], [-4.32, 4.32, 17.64], [0.0, 4.32, 17.64], [2.16, 4.32, 19.17], [-2.16, 4.32, 19.17], [-2.16, 6.48, 20.7], [-2.16, 2.16, 20.7], [0.0, 2.16, 22.22], [0.0, 6.48, 22.22], [-4.32, 4.32, 23.75], [0.0, 4.32, 23.75], [2.16, 4.32, 25.28], [-2.16, 4.32, 25.28], [-2.0, 6.45, 26.81], [2.02, 6.52, 26.8], [-0.0, 2.14, 28.14], [0.03, 6.39, 28.49], [3.65, 4.44, 29.69], [0.72, 3.9, 29.93], [-2.1, 4.55, 30.58], [-1.19, 7.15, 44.54], [2.26, 4.56, 42.73], [-1.19, 7.15, 40.92], [2.26, 4.56, 39.11], [-1.19, 7.15, 37.3], [2.26, 4.56, 35.49], [-1.19, 7.15, 33.69], [2.26, 4.56, 31.88], [1.4, 6.29, 44.54], [0.53, 8.01, 42.73], [1.4, 6.29, 40.92], [0.53, 8.01, 39.11], [1.4, 6.29, 37.3], [0.53, 8.01, 35.49], [1.4, 6.29, 33.69], [0.53, 8.01, 31.88], [-2.06, 4.56, 44.54], [1.4, 1.97, 42.73], [-2.06, 4.56, 40.92], [1.4, 1.97, 39.11], [-2.06, 4.56, 37.3], [1.4, 1.97, 35.49], [-2.06, 4.56, 33.69], [1.4, 1.97, 31.88], [0.53, 3.69, 44.54], [-0.33, 5.42, 42.73], [0.53, 3.69, 40.92], [-0.33, 5.42, 39.11], [0.53, 3.69, 37.3], [-0.33, 5.42, 35.49], [0.53, 3.69, 33.69], [-0.33, 5.42, 31.88], [-0.33, 1.1, 44.54], [-1.19, 2.83, 42.73], [-0.33, 1.1, 40.92], [-1.19, 2.83, 39.11], [-0.33, 1.1, 37.3], [-1.19, 2.83, 35.49], [-0.33, 1.1, 33.69], [-1.19, 2.83, 31.88]], "relaxed_positions_A": [[2.14, 4.31, 6.66], [2.16, 2.68, 8.54], [2.16, 5.97, 8.53], [-0.01, 2.16, 10.0], [-0.0, 6.48, 9.99], [-4.3, 4.32, 11.54], [-0.02, 4.33, 11.54], [2.16, 4.32, 13.06], [-2.16, 4.32, 13.06], [2.16, 2.16, 14.59], [-2.16, 2.16, 14.59], [0.0, 2.16, 16.11], [0.0, 6.48, 16.11], [-4.32, 4.32, 17.64], [0.0, 4.32, 17.64], [2.16, 4.32, 19.17], [-2.16, 4.32, 19.17], [-2.16, 6.48, 20.7], [-2.16, 2.16, 20.7], [0.0, 2.16, 22.22], [0.0, 6.48, 22.22], [-4.32, 4.32, 23.75], [0.0, 4.32, 23.75], [2.16, 4.32, 25.28], [-2.16, 4.32, 25.28], [-2.02, 6.45, 26.8], [2.06, 6.52, 26.78], [0.01, 2.11, 28.14], [0.05, 6.35, 28.44], [3.67, 4.36, 29.65], [0.73, 3.97, 29.84], [-2.14, 4.49, 30.45], [-1.21, 7.16, 44.58], [2.25, 4.57, 42.77], [-1.21, 7.16, 40.97], [2.25, 4.57, 39.16], [-1.21, 7.16, 37.35], [2.22, 4.57, 35.52], [-1.2, 7.16, 33.73], [2.29, 4.58, 31.92], [1.39, 6.3, 44.58], [0.52, 8.03, 42.77], [1.39, 6.3, 40.97], [0.52, 8.03, 39.16], [1.39, 6.3, 37.35], [0.5, 8.04, 35.54], [1.38, 6.29, 33.72], [0.55, 8.04, 32.02], [-2.07, 4.57, 44.58], [1.39, 1.98, 42.77], [-2.07, 4.57, 40.97], [1.39, 1.98, 39.16], [-2.07, 4.57, 37.35], [1.37, 2.0, 35.54], [-2.07, 4.59, 33.83], [1.44, 1.99, 31.92], [0.52, 3.71, 44.58], [-0.34, 5.44, 42.77], [0.52, 3.71, 40.97], [-0.34, 5.44, 39.16], [0.52, 3.71, 37.35], [-0.3, 5.44, 35.54], [0.52, 3.71, 33.64], [-0.35, 5.51, 31.89], [-0.34, 1.11, 44.58], [-1.21, 2.84, 42.77], [-0.34, 1.11, 40.97], [-1.21, 2.84, 39.16], [-0.34, 1.11, 37.35], [-1.18, 2.82, 35.53], [-0.35, 1.12, 33.7], [-1.25, 2.79, 31.92]], "largest_force_eV_per_A": 0.048}, "notes_on_the_results": {"warnings": ["CdSe's bare levels, and so the dipole, are those of its partly filled plane, and may be far from a real surface's. So may the line-up, where the crystals hardly bond."]}, "run_times": ["structure search with the learned potential PET-MAD and D3 (72 atoms): 196 s on 16 vCPUs (AMD EPYC).", "r²SCAN+rVV10 potentials and edges of a bulk crystal in our DFT code (2 atoms): 6 s on 16 vCPUs (Intel Xeon).", "HSE06 band edges of a bulk crystal in our DFT code (2 atoms): 11 s on 16 vCPUs (Intel Xeon).", "r²SCAN+rVV10 relaxation of a slab in our DFT code, 7 runs (32 to 72 atoms): 43 to 4,140 s each on 16 vCPUs (AMD EPYC, Intel Xeon).", "r²SCAN+rVV10 single point of a slab in our DFT code, 3 runs (72 atoms): 783 to 1,912 s each on 60 vCPUs (AMD EPYC, Intel Xeon).", "r²SCAN+rVV10 single point of a slab in our DFT code, 4 runs (32 to 40 atoms): 87 to 444 s each on 16 vCPUs (AMD EPYC)."]}